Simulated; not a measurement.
{"formula": "CaAg2P4O12", "space_group": "P4/nbm", "property": "phonon spectrum", "method": {"name": "harmonic phonons by finite displacements in r²SCAN", "program": "The DFT code for the forces and phonopy 4.13 for the interpolation, with our own scripts for the force constants and sums", "known_error": "In our tests of r²SCAN on insulators without moments, the highest optical frequency at Γ, without any longitudinal shift, was typically 1.3% from the measured one (91 crystals) and the entropy at 298 K 1.2% (62), with nine in ten within about 6 and 4%, but one soft polar mode was 30% too low."}, "notes": ["The force constants are from frozen waves at 6 distinct wavevectors, on a superlattice that is at least 10 Å across.", "The LO–TO splitting is from Born charges and ε∞ found by perturbation theory with r²SCAN.", "The optical frequencies at Γ are without the shift of the longitudinal modes.", "The sums over the modes are given whether or not the crystal survives to each temperature, and leave out anharmonicity and thermal expansion.", "An instability between the calculated wavevectors could be missed, as could a weak one to a uniform strain.", "The Debye temperature is that of a Debye spectrum with the same mean frequency, and can lie far from the usual one, which rests on the sound waves.", "The dispersion's lines are in the reciprocal axes of the conventional cell, and run from Γ up to the wave that doubles the primitive cell. A point with * is interpolated, which is least sure for the lowest branches, and can make a real mode imaginary. At ζ = 0 the longitudinal modes have their shift for that direction. Only the lowest and the highest modes are listed, and … stands for the rest.", "The remaining notes are on the crystal's structure and ground state.", "r²SCAN puts Cu's and Ag's filled d levels too high, so such a compound's gap is typically 0.8 to 1.5 eV too narrow, and can close."], "caution": "Some of these results are doubtful; see the notes after them.", "structure": {"origin_choice": 2, "cell": {"a": 9.749, "c": 5.082}, "sites": [["Ag", "4e", 0, 0, 0], ["Ca", "2a", 0.25, 0.25, 0], ["P", "8l", 0.532, 0.25, 0.5], ["O", "8m", 0.1362, 0.8638, 0.3855], ["O", "16n", 0.0443, 0.1956, 0.2691]], "relaxed_in": "r²SCAN", "starting_structure": "a guess, made by putting other elements into another crystal's structure, and relaxing or resizing it with learned potentials"}, "values": {"has_imaginary_modes": null, "highest_frequency_cm-1": 1337, "optical_frequencies_at_gamma_cm-1": [24, 45, 54, 54, 64, 64, 74, 74, 93, 93, 96, 97, 102, 104, 113, 113, 123, 123, 125, 129, 136, 136, 145, 148, 175, 176, 184, 188, 188, 199, 199, 202, 202, 210, 211, 214, 218, 218, 223, 223, 241, 296, 296, 310, 318, 322, 322, 325, 325, 335, 352, 352, 353, 353, 365, 373, 373, 384, 384, 406, 416, 432, 444, 455, 457, 464, 485, 485, 526, 526, 526, 539, 542, 546, 546, 548, 548, 575, 586, 634, 648, 673, 673, 686, 686, 747, 765, 872, 872, 972, 972, 999, 999, 999, 1033, 1060, 1102, 1102, 1108, 1108, 1115, 1158, 1161, 1223, 1227, 1236, 1236, 1247, 1247, 1247, 1249], "highest_longitudinal_frequency_at_gamma_cm-1": 1334, "frequencies_at_zone_boundary_cm-1": {"Z": [37, 50, 50, 53, 55, 66, 66, 74, 74, 78, 94, 94, 96, 99, 121, 121, 127, 133, 133, 135, 139, 149, 152, 159, 161, 161, 161, 170, 171, 176, 180, 180, 183, 184, 184, 202, 218, 221, 221, 222, 222, 228, 228, 258, 285, 285, 288, 294, 304, 310, 310, 323, 329, 348, 348, 357, 357, 367, 370, 370, 385, 385, 409, 421, 437, 444, 457, 460, 460, 482, 482, 516, 516, 517, 541, 548, 550, 550, 553, 553, 578, 588, 626, 645, 674, 674, 675, 675, 762, 765, 872, 872, 962, 962, 970, 970, 995, 1023, 1060, 1061, 1101, 1101, 1105, 1105, 1151, 1159, 1227, 1251, 1254, 1254, 1263, 1263, 1276, 1337], "X": [39, 39, 48, 48, 57, 57, 64, 64, 76, 76, 79, 79, 91, 91, 94, 94, 103, 103, 112, 112, 125, 125, 133, 133, 148, 148, 168, 168, 168, 168, 183, 183, 197, 197, 208, 208, 211, 211, 218, 218, 229, 229, 232, 232, 306, 306, 308, 308, 314, 314, 333, 333, 343, 343, 356, 356, 358, 358, 377, 377, 379, 379, 411, 411, 444, 444, 453, 453, 483, 483, 504, 504, 539, 539, 541, 541, 547, 547, 553, 553, 582, 582, 640, 640, 677, 677, 686, 686, 757, 757, 872, 872, 984, 984, 999, 999, 1037, 1037, 1079, 1079, 1105, 1105, 1128, 1128, 1159, 1159, 1225, 1225, 1238, 1238, 1249, 1249, 1251, 1251], "M": [41, 41, 52, 52, 61, 61, 67, 67, 72, 72, 75, 75, 78, 78, 92, 92, 100, 100, 111, 111, 126, 126, 145, 145, 156, 156, 157, 157, 172, 172, 184, 184, 189, 189, 208, 208, 215, 215, 221, 221, 231, 231, 233, 233, 300, 300, 308, 308, 312, 312, 337, 337, 350, 350, 358, 358, 358, 358, 365, 365, 396, 396, 410, 410, 440, 440, 452, 452, 478, 478, 489, 489, 540, 540, 541, 541, 544, 544, 559, 559, 584, 584, 640, 640, 669, 669, 688, 688, 764, 764, 872, 872, 959, 959, 1015, 1015, 1048, 1048, 1068, 1068, 1102, 1102, 1133, 1133, 1158, 1158, 1227, 1227, 1238, 1238, 1241, 1241, 1256, 1256], "R": [44, 44, 53, 53, 62, 62, 73, 73, 79, 79, 95, 95, 108, 108, 110, 110, 130, 130, 140, 140, 141, 141, 151, 151, 160, 160, 169, 169, 178, 178, 179, 179, 183, 183, 192, 192, 199, 199, 223, 223, 224, 224, 247, 247, 290, 290, 295, 295, 301, 301, 313, 313, 343, 343, 356, 356, 359, 359, 375, 375, 376, 376, 417, 417, 447, 447, 451, 451, 481, 481, 499, 499, 513, 513, 544, 544, 550, 550, 554, 554, 585, 585, 634, 634, 674, 674, 675, 675, 764, 764, 872, 872, 966, 966, 968, 968, 1010, 1010, 1060, 1060, 1103, 1103, 1103, 1103, 1155, 1155, 1235, 1235, 1257, 1257, 1259, 1259, 1312, 1312], "A": [47, 47, 51, 51, 57, 57, 64, 64, 77, 77, 94, 94, 104, 104, 118, 118, 121, 121, 134, 134, 151, 151, 152, 152, 160, 160, 171, 171, 180, 180, 182, 182, 184, 184, 198, 198, 200, 200, 201, 201, 239, 239, 242, 242, 292, 292, 298, 298, 298, 298, 308, 308, 348, 348, 355, 355, 358, 358, 366, 366, 388, 388, 418, 418, 440, 440, 451, 451, 479, 479, 487, 487, 530, 530, 544, 544, 549, 549, 554, 554, 586, 586, 632, 632, 673, 673, 676, 676, 766, 766, 872, 872, 955, 955, 984, 984, 1006, 1006, 1060, 1060, 1100, 1100, 1106, 1106, 1154, 1154, 1239, 1239, 1241, 1241, 1278, 1278, 1303, 1303]}, "dispersion_cm-1": {"(ζ, 0, 0)": {"ζ = 0": [0, 0, 0, 24, 45, 54, 55, 64, 64, 75, 80, 93, 94, 96, 97, 102, 104, "…", 1236, 1247, 1247, 1247, 1249, 1252], "ζ = 1/4*": [21, 30, 41, 43, 46, 55, 59, 62, 64, 73, 83, 88, 89, 91, 95, "…", 1243, 1248, 1248, 1251, 1251], "ζ = 1/2": [39, 39, 48, 48, 57, 57, 64, 64, 76, 76, 79, 79, 91, 91, 94, 94, 103, 103, 112, 112, 125, 125, 133, 133, 148, 148, 168, 168, 168, 168, "…", 1159, 1159, 1225, 1225, 1238, 1238, 1249, 1249, 1251, 1251]}, "(ζ, ζ, 0)": {"ζ = 0": [0, 0, 0, 24, 45, 54, 55, 64, 64, 75, 80, 93, 94, 96, 97, 102, 104, "…", 1236, 1247, 1247, 1247, 1249, 1252], "ζ = 1/4*": [17, 32, 48, 49, 52, 59, 61, 64, 66, 78, 82, 84, 88, 90, 94, "…", 1242, 1244, 1245, 1254, 1255], "ζ = 1/2": [41, 41, 52, 52, 61, 61, 67, 67, 72, 72, 75, 75, 78, 78, 92, 92, 100, 100, 111, 111, 126, 126, 145, 145, 156, 156, 157, 157, 172, 172, "…", 1158, 1158, 1227, 1227, 1238, 1238, 1241, 1241, 1256, 1256]}, "(0, 0, ζ)": {"ζ = 0": [0, 0, 0, 24, 46, 54, 54, 64, 64, 75, 75, 93, 93, 97, 99, 102, 104, 113, 113, 123, 123, 125, "…", 1227, 1236, 1236, 1247, 1247, 1247, 1334], "ζ = 1/4*": [40, 40, 50, 50, 54, 54, 61, 76, 81, 81, 87, 89, 92, 92, 92, 108, 122, 124, 124, 126, 126, "…", 1242, 1242, 1250, 1256, 1259, 1259, 1336], "ζ = 1/2": [37, 50, 50, 53, 55, 66, 66, 74, 74, 78, 94, 94, 96, 99, 121, 121, 127, 133, 133, 135, 139, "…", 1251, 1254, 1254, 1263, 1263, 1276, 1337]}}, "density_of_states": {"bin_width_cm-1": 100, "percent_of_modes": [13, 18, 10, 14, 8, 9, 5, 2, 2, 3, 4, 5, 6, 1]}, "mean_frequency_cm-1": 477, "mean_frequency_by_element_cm-1": {"Ag": 84, "Ca": 183, "P": 627, "O": 518}, "debye_temperature_of_the_mean_frequency_K": 916, "widest_gap_cm-1": 94, "branch_groups": [{"branches": 44, "range_cm-1": [0, 264], "kinetic_energy_percent": {"O": 47, "Ag": 27, "Ca": 13, "P": 13}}, {"branches": 18, "range_cm-1": [284, 396], "kinetic_energy_percent": {"O": 88, "P": 11}}, {"branches": 2, "range_cm-1": [406, 421], "kinetic_energy_percent": {"O": 62, "P": 37}}, {"branches": 16, "range_cm-1": [432, 559], "kinetic_energy_percent": {"O": 76, "P": 23}}, {"branches": 2, "range_cm-1": [575, 590], "kinetic_energy_percent": {"O": 77, "P": 22}}, {"branches": 2, "range_cm-1": [626, 648], "kinetic_energy_percent": {"O": 52, "P": 48}}, {"branches": 4, "range_cm-1": [669, 688], "kinetic_energy_percent": {"P": 60, "O": 40}}, {"branches": 2, "range_cm-1": [747, 778], "kinetic_energy_percent": {"P": 70, "O": 30}}, {"branches": 2, "range_cm-1": [872, 872], "kinetic_energy_percent": {"O": 89, "P": 11}}, {"branches": 6, "range_cm-1": [955, 1048], "kinetic_energy_percent": {"O": 83, "P": 17}}, {"branches": 6, "range_cm-1": [1057, 1133], "kinetic_energy_percent": {"O": 79, "P": 21}}, {"branches": 2, "range_cm-1": [1151, 1161], "kinetic_energy_percent": {"O": 70, "P": 30}}, {"branches": 8, "range_cm-1": [1223, 1337], "kinetic_energy_percent": {"O": 54, "P": 46}}], "zero_point_energy_meV_per_atom": 88.8, "vibrational_free_energy_meV_per_atom": {"50 K": 88, "100 K": 86, "200 K": 76, "298 K": 60, "600 K": -23, "1000 K": -184}, "vibrational_entropy_J_per_K_mol_atoms": {"50 K": 2.0, "100 K": 5.9, "200 K": 13.2, "298 K": 19.2, "600 K": 32.6, "1000 K": 44.2}, "isochoric_heat_capacity_J_per_K_mol_atoms": {"50 K": 3.6, "100 K": 7.8, "200 K": 13.3, "298 K": 16.6, "600 K": 21.5, "1000 K": 23.5}, "isochoric_specific_heat_at_298_K_J_per_g_K": 0.553, "mean_on_site_force_constant_N_per_m": {"Ag": 61, "Ca": 89, "P": 998, "O": 373}, "rms_displacement_along_one_axis_at_298_K_Å": null, "rms_displacement_along_one_axis_at_0_K_Å": null, "rms_displacement_by_axis_at_298_K_Å": null}, "ground_state": {"method": "r²SCAN", "program": "dft", "energy_above_hull_meV_per_atom": 7, "magnetic_order": "none"}, "notes_on_the_results": {"notes": ["The zone's boundary is listed only where a wave doubles the cell. The softest mode there has 90% of its kinetic energy on Ag, and moves the atoms mostly perpendicular to c. Ag moves furthest.", "A mode at Γ or on the zone's boundary is too soft, beside the calculation's noise, to be sure of its frequency or that it's real, so the displacements are unsettled and may be far off, and the sums at 50 to 200 K are less sure than the rest."]}, "run_times": {"this_property": ["r²SCAN single point (38 atoms, 32 k-points): 29 s on 4 vCPUs (AMD EPYC).", "r²SCAN single point, 75 runs: from 15 s (38 atoms, 32 k-points) to 40 s (76 atoms, 16 k-points) on 16 vCPUs (AMD EPYC), summing to 35 min.", "r²SCAN DFPT permittivity and Born charges with their ground state (38 atoms, 24 k-points, further k-points of its own for the field's response): 25 s on 16 vCPUs (AMD EPYC).", "phonopy, phonon spectrum and thermal properties from given force constants (38 atoms): 5 s on 4 vCPUs (AMD EPYC).", "phonopy, phonon density of states from given force constants (38 atoms): 2 s on 4 vCPUs (AMD EPYC).", "phonopy, phonon dispersion from given force constants (38 atoms): 2 s on 4 vCPUs (AMD EPYC).", "Together these used 9.5 vCPU-hours."]}}